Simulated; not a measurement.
{"reaction": "Nb(CH3)3Cl2 + SiH2 → Nb(SiH2Cl)(CH3)3Cl", "what": "Insertion in the gas: SiH2 inserts into the Nb–Cl bond.", "about": "One reaction of two uncharged molecules in the gas. The first is a precursor for atomic layer or chemical vapour deposition, a fragment of one or the product of its earlier exchanges, and the other a co-reactant, etchant, by-product or radical that it may meet. Such reactions run where doses overlap, and are only analogues of those on a surface. The reaction was listed by rule, so the same pair may react faster in another way, and its molecules may never have been made. Each is taken as a monomer, though some, such as BH3 and many of Al's, dimerise. Formulas show which atoms are joined, and no multiple bonds.", "method": {"program": "PySCF 2.15.1, in Gaussian basis sets with density fitting. Elements beyond Kr have scalar-relativistic core potentials, and lighter ones no relativity.", "search": "The learned potential OrbMol-v2 searched each molecule's shapes, conformers and spins. It sought the path from random guesses with the bonds half made, and by drawing the free molecules together, and followed each saddle down on both sides. Isomers of one complex are taken to interconvert freely.", "structures": "The lowest few forms of each molecule and the lowest path's saddles were relaxed in ωB97X-D3(BJ), in def2-TZVP with def2-SVP on C and H. So were that path's intermediates, and the reactants' complex and the deepest one where the potential binds them by over 34 kJ/mol, in one whole spin. That functional also gave the harmonic vibrations (by finite differences), the dipoles, the Mayer bond orders and the Hirshfeld charges, whose free atoms are spherical, spin-restricted Hartree–Fock ones.", "energies": "Single points on those structures in def2-TZVPD, with no counterpoise correction. ωB97M-V is the main method, and each molecule has the spin that is lowest in it. Open shells are unrestricted, and so is a singlet saddle, pair's complex or molecule with a partly filled d shell, where ωB97X-D3(BJ) finds that lower. Those states were tested for stability only in that functional, from which the others start. The d⁰ molecules of Cr, Ru and Os were tested too, unless a doubt says otherwise, but are taken as open shells only where all four functionals prefer that by 8 kJ/mol or more, since exact exchange favours it. Other singlet molecules are restricted and untested. r²SCAN has no exact exchange, and usually puts barriers too low. Spin–orbit coupling is left out, but for the levels of free O, OH and halogen atoms, which are from separate first-order PBE0 runs in our DFT code.", "CCSD(T)": "On restricted Hartree–Fock orbitals with a frozen core, in def2-TZVPP, plus MP2's change on going to def2-QZVPP. It isn't extrapolated to a complete basis. Transition metals' outer s and p shells, and the d shells of Ga to Br and In to I, are correlated in these valence bases with no counterpoise correction, which overbinds their saddles and complexes (by up to 26 kJ/mol, or 39%, in a few tests in MP2).", "thermal_terms": "Ideal gases at 1 bar, of rigid rotors with unscaled harmonic vibrations, each in one conformer. The entropy of modes under about 100 cm⁻¹ is damped by Grimme's formula. All the methods share these terms.", "rates": "Transition-state theory from the free reactants over each saddle, with Eckart's tunnelling. That is in series with their meeting, as hard spheres 5 Å across, and with the products' parting, by detailed balance with such a meeting (or for a single product, with its falling apart at kT/h). They're forward rates, in the limit of high pressure, with any complex in a steady state. An error of 10 kJ/mol changes one eightfold at 300 °C. The shared entropies' error can be tenfold too, and isn't in the spread."}, "known_errors": ["Against measurements on small molecules, ωB97M-V missed three of our five marks. Its reaction enthalpies are off by 7 kJ/mol on average (8%) in 27 cases with no transition metal, which passed, and by 20 (24%) in 14 with one, which missed. Its 16 rates of abstraction are off threefold on average, which passed. Its 12 other rates are off twentyfold, and their changes between like cases by 106%, which missed. The worst are its only two of transition metals: Ti(NMe2)4 with NH3 is ten million times too slow, for no known reason, and Fe(CO)4 with H2, which changes spin, 20,000 times too fast. Its 20 activation energies are off by 7 kJ/mol (42%), which missed. In that order CCSD(T), which lacks that Ti case, is off by 6%, 16%, elevenfold, eightfold and 21%. Four more cases have no calculated rate. Nearly all the rates are of silanes and germanes, and none is of Mo, W, Ru, Rh or Ir, nor of an exchange between centres, a silylation, an addition to an oxo or a transfer of O.", "In 47 random cases with a rate, most of them small, a separate search from other random starts gave one over ten times higher in 1 (2%), by 300,000 times, and over ten times lower in 2.", "DFT refines only the potential's lowest saddle for a stage, unless that fails. "], "molecules": {"Nb(CH3)3Cl2": {"spin": "singlet", "reacting_bonds": ["Nb–Cl 2.32 Å, order 1.15"], "charges_e": ["Nb +0.79"], "dipole_D": 0.05, "symmetry_number": 6}, "SiH2": {"spin": "singlet", "dipole_D": 0.27, "symmetry_number": 2}, "Nb(SiH2Cl)(CH3)3Cl": {"spin": "singlet", "reacting_bonds": ["Nb–Si 2.49 Å, order 0.96", "Si–Cl 2.12 Å, order 0.90"], "charges_e": ["Nb +0.65", "Si +0.18"], "dipole_D": 0.36, "symmetry_number": 1}}, "the_parted_bond_in_the_product": "Nb–Cl 2.80 Å, order 0.36", "reaction_enthalpy_at_298_K_kJ_mol": {"ωB97M-V": -169.9, "PW6B95-D3(BJ)": -180.5, "PBE0-D3(BJ)": -187.1, "r²SCAN-D4": -180.6, "CCSD(T)": -169.2, "range": "17.9 kJ/mol, 10% of their mean size", "signs": "agree"}, "of_which_zero_point_kJ_mol": 18.2, "reaction_entropy_at_298_K_J_mol_K": -166.5, "ωB97M-V_reaction_free_energy_at_1_bar_kJ_mol": {"100 °C": -108.2, "200 °C": -92.4, "300 °C": -76.8, "400 °C": -61.4}, "paths": [{"whole_spin": "singlet", "tries": 64, "path": "The lowest found. A lower one may exist.", "stages": [{"no_barrier": "On the potential the free reactants can fall together into the product with no barrier. ωB97X-D3(BJ) single points at 23 places on that approach, from +2 to -218 kJ/mol over those molecules in their lowest spins, show none over 4 kJ/mol, though one between two of them wouldn't show, and that functional and basis tend to bind more than ωB97M-V does."}], "lowest_complexes_found": [{"what": "the reactants' complex", "enthalpy_over_the_free_reactants_at_298_K_kJ_mol": {"ωB97M-V": -92.0, "PW6B95-D3(BJ)": -106.8, "PBE0-D3(BJ)": -109.4, "r²SCAN-D4": -106.4, "range": "17.4 kJ/mol, 17% of their mean size", "signs": "agree"}, "entropy_at_298_K_J_mol_K": -161.3, "parting": ["Nb–Cl 2.53 Å, order 0.62"], "forming": ["Nb–Si 3.16 Å, order 0.29", "Si–Cl 2.26 Å, order 0.69"], "other_bonds_between_the_two": ["Nb–H 1.96 Å, order 0.38"], "charge_on_the_first_reactants_atoms_e": 0.1}]}], "rates": {"no_saddle": "The methods enter only by the reaction's free energy, so their agreement says nothing of the rate's error.", "°C": [100, 200, 300, 400], "log10_rate_constant_cm3_per_molecule_and_s": {"hard spheres": [-9.4, -9.3, -9.3, -9.2]}, "ωB97M-V_log10_chance_per_collision": [0.0, 0.0, 0.0, 0.0], "ωB97M-V_limited_at_300_°C_by": "the reactants' meeting, so this is only a ceiling, and the need to line up can make the real rate far lower"}, "doubts": ["A single product has to lose its energy in collisions, so at a reactor's low pressure the rate can be far lower, or the product may fall apart in another way."], "notes_on_the_results": {"doubts": ["In the product the parted bond is only 0.48 Å longer than it was, so some of it remains, as a bridge or as in a σ complex."]}, "run_times": ["search over shapes, conformers and spins, with the learned potential OrbMol-v2, 3 runs (3 to 18 atoms): 13 to 96 s each on 4 vCPUs (AMD EPYC, Intel Xeon).", "ωB97X-D3(BJ) relaxations and vibrations, and single points in four functionals, in PySCF, 2 runs (15 to 18 atoms): 662 to 1,878 s each on 8 vCPUs (AMD EPYC).", "ωB97X-D3(BJ) relaxations and vibrations, and single points in four functionals, in PySCF (3 atoms): 13 s on 4 vCPUs (AMD EPYC).", "search for a reaction's path, with the learned potential OrbMol-v2 (18 atoms): 254 s on 16 vCPUs (Intel Xeon).", "ωB97X-D3(BJ) single points along a path, in PySCF (18 atoms): 322 s on 8 vCPUs (AMD EPYC).", "ωB97X-D3(BJ) relaxation of a complex, its vibrations, and single points in four functionals, in PySCF (18 atoms): 1,479 s on 8 vCPUs (AMD EPYC).", "CCSD(T) in a triple-zeta basis, and MP2 in that and a quadruple-zeta one, in PySCF (15 atoms): 2,659 s on 16 vCPUs (Intel Xeon).", "CCSD(T) in a triple-zeta basis, and MP2 in that and a quadruple-zeta one, in PySCF (3 atoms): 7 s on 4 vCPUs (AMD EPYC).", "CCSD(T) in a triple-zeta basis, and MP2 in that and a quadruple-zeta one, in PySCF (18 atoms): 4,684 s on 32 vCPUs (AMD EPYC)."]}